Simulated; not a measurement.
{"step": "SiClCH3* → SiCH3* + Cl*", "face": "NiSi(111)", "method": "r²SCAN+rVV10 single points in two plane-wave PAW programs, our DFT code and VASP 6.6.1 (at 600 eV, mostly on its GW or hard potentials, with real-space projectors and from a rough start in RPBE), on a saddle and the minima on its two sides, as rev-vdW-DF2 made them from a learned potential's path. They share the slab of 90 atoms, the k-mesh and the smearing. Both values are without spin, so that they can be compared. rev-vdW-DF2 found no moment at the saddle, though r²SCAN may have a lower, magnetic state. The minima needn't be the lowest states of the reactants and products, and a star marks what is adsorbed. This tests the programs, and says nothing of the functional's own error.", "bonded": {"before": "Si to 2 Si; Cl to 1 Si", "top": "Si to 2 Si; Cl to 1 Si", "after": "Si to 1 Ni and 3 Si; Cl to 1 Si"}, "top_above_the_minimum_before_it_eV": {"our DFT code": -0.002, "VASP": 0.002, "difference": "0.004 eV, of values near zero"}, "top_above_the_minimum_after_it_eV": {"our DFT code": 0.983, "VASP": 0.998, "difference": "0.015 eV, 1.5% of their mean size"}, "run_times": ["r²SCAN+rVV10 single point on a slab in our DFT code, with a search for lower electronic states, 3 runs (96 atoms): 126 to 247 s each on 16 vCPUs (AMD EPYC)."]}